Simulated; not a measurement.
{"material": "F-43m SiC(111)B on P6₃/mmc MoS₂(0001)", "family": "junctions of semiconductors and insulators", "design": {"substrate": "MoS2", "film": "SiC", "fit": 1}, "method": "One abrupt interface between two stoichiometric slabs in vacuum, at 0 K, with the film strained to the substrate. Indices are on the axes of each space group's standard setting. Each crystal was relaxed beforehand in r²SCAN+rVV10 in VASP. The learned potential PET-MAD ranked its faces and endings, and with D3 chose the arrangement, and but for magnetic metals and some other magnets set the film's thinning and inner displacements and each slab's far face, which DFT holds as they are. r²SCAN+rVV10 in our DFT code (PAW, 480 eV, dipole correction) relaxed up to 6 Å on each side of the interface, and the same atoms of each slab alone, for up to three pairs of endings. The values are those of the pair with the highest work of separation less the cost of its two cuts, which is the potential's less what the bare slabs gain in DFT. Band edges are those of the unstrained bulk crystals in HSE06, plus any spin–orbit shift from r²SCAN in VASP, lined up by the atoms' potentials in each slab's middle, and followed to the interface along any field there.", "check_against_measurements": {"summary": "The valence offsets were compared with published measurements on 103 pairs, whatever face was measured, and the conduction offsets on 40, many of them derived from measured gaps. They were 0.91 and 0.93 eV off (root mean square). Half of the valence offsets were within 0.38 eV, but 19 missed by over 1 eV, and the worst by 3.9 eV. Sorted afterwards, those with a face that is said to be made neutral by a partly filled plane, or with a warning of a field, did no better than predicting no change, and those with a gap of over 6 eV were about 1.2 eV off. The work and the dipole are unchecked. About a fifth of the library was added after this comparison: most of its magnets, ordered alloys and semimetals, every crystal of over 24 atoms, and those with Pr, Nd or a noble gas.", "properties": {"valence offset": {"bar": "missed, with a mean error in a change of 0.92 eV, against a bar of 0.35 and 1.76 for predicting no change", "least_change_taken_as_resolved": "0.95 eV"}, "conduction offset": {"bar": "missed, with a mean error in a change of 0.70 eV, against a bar of 0.35 and 1.42 for predicting no change", "least_change_taken_as_resolved": "0.95 eV"}}}, "known_limit": "Our DFT code often warns that a k-mesh, which is shifted off Γ, lacks the crystal's symmetry. For 107 bulk crystals with that warning, the HSE06 gaps were within 0.1 eV of VASP's. Its effect on the slabs is untested.", "warnings": ["Nothing tests how far the two crystals would react in time, or whether this interface could be grown. Other faces, endings or oxygen contents can give very different values."], "caution": "Some of these results are doubtful; see the notes after them.", "substrate": {"formula": "MoS2", "space_group": "P6_3/mmc", "lattice_lengths_A": [3.175, 3.175, 12.402], "face": "(0001)", "cells_in_the_ending": 1, "outer_planes_before_relaxing": "S, Mo at 1.6 Å", "on_the_relaxed_bare_face": "each element's outermost atom lies at a depth of 0.0 Å for S and 1.6 Å for Mo", "hse06_gap_eV": 1.45, "r2scan_rvv10_gap_without_spin_orbit_coupling_eV": 1.01, "spin_orbit_coupling_included": true, "bare_ionisation_energy_eV": 5.73, "bare_electron_affinity_eV": 4.29}, "film": {"formula": "SiC", "space_group": "F-43m", "lattice_lengths_A": [4.35, 4.35, 4.35], "face": "(111)B", "cells_in_the_ending": 4, "outer_planes_before_relaxing": "Si, C₄ at 1.9 Å, Si₄ at 2.5 Å", "on_the_relaxed_bare_face": "each element's outermost atom lies at a depth of 0.0 Å for Si and 0.8 Å for C", "note": "The lattice lengths are the unstrained crystal's, and the bare levels the strained film's.", "hse06_gap_eV": 2.22, "r2scan_rvv10_gap_without_spin_orbit_coupling_eV": 1.68, "spin_orbit_coupling_included": false, "bare_ionisation_energy_eV": 6.25, "bare_electron_affinity_eV": 4.03}, "fit": "4 cells of SiC(111)B on 4 of MoS₂(0001), with [1-10] along [11-20], in 34.9 Å² and 120 atoms; the film is strained by +3.2% and +3.2% in the plane and −0.6% along its normal", "values": {"valence_offset_eV": -0.08, "conduction_offset_eV": 0.69, "work_of_separation_J_per_m2": 0.65, "shortest_distance_across_A": 2.28, "interface_dipole_eV": 0.43, "alignment": "between types I and II, as the two valence edges are nearly level"}, "standard_errors": {"valence_offset_eV": 0.08, "conduction_offset_eV": 0.08, "interface_dipole_eV": 0.08}, "definitions": {"valence_offset_eV": "The film's valence edge less the substrate's.", "conduction_offset_eV": "The film's conduction edge less the substrate's.", "work_of_separation_J_per_m2": "The energy to part the interface into two relaxed slabs, with the film still strained.", "shortest_distance_across_A": "The shortest distance between an atom of the substrate and one of the film.", "interface_dipole_eV": "How far joining raises the film's levels against the substrate's, from where a common vacuum level puts them.", "standard_errors": "Rough allowances for tied endings, a field in a slab, charge in r²SCAN's bands or a semimetal's gap on the k-mesh. They aren't statistical, and leave out the method's own error."}, "search": ["the learned potential PET-MAD, with D3's dispersion, relaxed 32 placings of 2 pairs of endings, and has a work of separation of 0.79 J/m² for this one", "MoS₂ ends, before relaxing and in one cell of its face, in S, Mo at 1.6 Å", "SiC(111)B is made neutral by a partly filled outer plane, and ends, before relaxing and in 4 cells of its face, in Si, C₄ at 1.9 Å, Si₄ at 2.5 Å"], "other_endings": ["in the same DFT with SiC ending in C₃, Si₄ at 0.6 Å, C₄ at 2.5 Å, which ranks 0.09 J/m² behind: valence offset −1.50 eV, conduction offset −0.73 eV, dipole +0.54 eV and work of separation 0.44 J/m², with a bare ionisation energy of 7.77 eV for SiC and C–S nearest across (its joined cell's furthest atom, of Si, moved 0.31 Å; less sure, for a field in a slab, charge in r²SCAN's own bands, states deep in a bare slab's gap and a rearranged bare slab)"], "bonding": "shortest distance across 2.28 Å (Si–S, the film's atom first); contacts within 1.17 times their covalent radii and 0.7 Å of both atoms' shortest: Si–S 2.9 per nm² at 2.28 Å", "structure": {"cell_A": [[6.35, 0.0, 0.0], [-3.175, 5.499, 0.0], [0.0, 0.0, 60.48]], "symbols": "S Mo S S Mo S S Mo S S Mo S S Mo S S Mo S S Mo S S Mo S S Mo S S Mo S S Mo S S Mo S S Mo S S Mo S S Mo S S Mo S Si Si Si C C C C Si Si Si Si C C C C Si Si Si Si C C C C Si Si Si Si C C C C Si Si Si Si C C C C Si Si Si Si C C C C Si Si Si Si C C C C Si Si Si Si C C C C Si Si Si Si C C C C Si", "substrate_atoms": 48, "positions_from_the_learned_potential_A": [[1.59, 0.92, 7.74], [-0.0, 1.83, 9.29], [1.59, 0.92, 10.85], [-0.0, 1.83, 13.9], [1.59, 0.92, 15.46], [-0.0, 1.83, 17.01], [1.59, 0.92, 20.1], [-0.0, 1.83, 21.66], [1.59, 0.92, 23.21], [0.01, 0.0, 26.21], [-1.57, 4.58, 27.78], [-3.15, 5.5, 29.35], [-0.0, 3.67, 7.74], [-1.59, 4.58, 9.29], [-0.0, 3.67, 10.85], [-1.59, 4.58, 13.9], [-0.0, 3.67, 15.46], [-1.59, 4.58, 17.01], [-0.0, 3.67, 20.1], [-1.59, 4.58, 21.66], [-0.0, 3.67, 23.21], [-1.57, 2.75, 26.21], [-0.01, 1.82, 27.78], [-1.57, 2.76, 29.35], [4.76, 0.92, 7.74], [3.17, 1.83, 9.29], [4.76, 0.92, 10.85], [3.17, 1.83, 13.9], [4.76, 0.92, 15.46], [3.17, 1.83, 17.01], [4.76, 0.92, 20.1], [3.17, 1.83, 21.66], [4.76, 0.92, 23.21], [3.19, 0.0, 26.21], [1.6, 4.61, 27.78], [0.01, 5.5, 29.35], [3.17, 3.67, 7.74], [1.59, 4.58, 9.29], [3.17, 3.67, 10.85], [1.59, 4.58, 13.9], [3.17, 3.67, 15.46], [1.59, 4.58, 17.01], [3.17, 3.67, 20.1], [1.59, 4.58, 21.66], [3.17, 3.67, 23.21], [1.6, 2.75, 26.24], [3.22, 1.82, 27.78], [1.6, 2.75, 29.27], [-0.02, 1.81, 52.74], [3.25, 1.81, 52.74], [1.61, 4.64, 52.74], [3.27, 0.04, 52.48], [6.31, 0.04, 52.49], [4.79, 2.67, 52.48], [1.61, 2.75, 52.52], [0.03, 0.0, 50.61], [3.2, 0.0, 50.61], [1.61, 2.75, 50.52], [-1.56, 2.76, 50.61], [0.02, 3.67, 49.99], [3.2, 3.67, 49.99], [4.79, 0.92, 49.96], [1.61, 0.92, 49.99], [3.2, 3.67, 48.09], [0.03, 3.67, 48.09], [1.61, 0.92, 48.09], [4.79, 0.92, 48.09], [0.03, 1.84, 47.48], [3.2, 1.84, 47.48], [1.61, 4.59, 47.48], [-1.56, 4.59, 47.48], [3.2, 1.84, 45.59], [0.03, 1.84, 45.59], [-1.56, 4.59, 45.59], [1.61, 4.59, 45.59], [0.03, 0.0, 44.98], [3.2, 0.0, 44.98], [1.61, 2.75, 44.98], [-1.56, 2.75, 44.98], [3.2, 0.0, 43.1], [0.03, 0.0, 43.1], [-1.56, 2.75, 43.1], [1.61, 2.75, 43.1], [3.2, 3.67, 42.49], [0.03, 3.67, 42.49], [1.61, 0.92, 42.49], [4.79, 0.92, 42.49], [0.03, 3.67, 40.6], [3.2, 3.67, 40.6], [4.79, 0.92, 40.6], [1.61, 0.92, 40.6], [3.2, 1.84, 39.99], [0.03, 1.84, 39.99], [-1.56, 4.59, 39.99], [1.61, 4.59, 39.99], [0.03, 1.84, 38.1], [3.2, 1.84, 38.1], [1.61, 4.59, 38.1], [-1.56, 4.59, 38.1], [3.2, 0.0, 37.49], [0.03, 0.0, 37.49], [-1.56, 2.75, 37.49], [1.61, 2.75, 37.49], [0.02, 0.01, 35.59], [3.21, 0.01, 35.59], [1.61, 2.75, 35.62], [-1.56, 2.75, 35.59], [0.03, 3.67, 35.05], [3.19, 3.67, 35.05], [4.78, 0.92, 34.87], [1.61, 0.93, 35.05], [3.27, 3.71, 33.17], [-0.05, 3.71, 33.17], [1.61, 0.83, 33.17], [4.79, 0.92, 32.82], [0.15, 1.91, 32.48], [3.08, 1.91, 32.48], [1.61, 4.45, 32.48], [-1.56, 4.58, 32.67], [1.61, 2.76, 31.56]], "relaxed_positions_A": [[1.59, 0.92, 7.74], [-0.0, 1.83, 9.29], [1.59, 0.92, 10.85], [0.0, 1.83, 13.9], [1.59, 0.92, 15.46], [0.0, 1.83, 17.01], [1.59, 0.92, 20.1], [0.0, 1.83, 21.66], [1.59, 0.92, 23.21], [0.02, 0.0, 26.28], [-1.57, 4.58, 27.84], [-3.15, 5.5, 29.42], [-0.0, 3.67, 7.74], [-1.59, 4.58, 9.29], [-0.0, 3.67, 10.85], [-1.59, 4.58, 13.9], [0.0, 3.67, 15.46], [-1.59, 4.58, 17.01], [0.0, 3.67, 20.1], [-1.59, 4.58, 21.66], [0.0, 3.67, 23.21], [-1.57, 2.75, 26.28], [-0.01, 1.82, 27.84], [-1.57, 2.76, 29.42], [4.76, 0.92, 7.74], [3.17, 1.83, 9.29], [4.76, 0.92, 10.85], [3.17, 1.83, 13.9], [4.76, 0.92, 15.46], [3.17, 1.83, 17.01], [4.76, 0.92, 20.1], [3.17, 1.83, 21.66], [4.76, 0.92, 23.21], [3.19, 0.0, 26.28], [1.6, 4.61, 27.84], [0.01, 5.5, 29.42], [3.17, 3.67, 7.74], [1.59, 4.58, 9.29], [3.17, 3.67, 10.85], [1.59, 4.58, 13.9], [3.17, 3.67, 15.46], [1.59, 4.58, 17.01], [3.17, 3.67, 20.1], [1.59, 4.58, 21.66], [3.17, 3.67, 23.21], [1.6, 2.75, 26.31], [3.22, 1.82, 27.84], [1.6, 2.75, 29.34], [-0.03, 1.81, 52.76], [3.25, 1.81, 52.75], [1.61, 4.64, 52.76], [3.27, 0.04, 52.5], [6.3, 0.04, 52.5], [4.79, 2.66, 52.5], [1.61, 2.75, 52.54], [0.03, -0.0, 50.62], [3.19, -0.0, 50.62], [1.61, 2.75, 50.54], [-1.56, 2.76, 50.62], [0.02, 3.67, 50.0], [3.2, 3.67, 50.0], [4.78, 0.92, 49.97], [1.61, 0.92, 50.01], [3.2, 3.67, 48.1], [0.02, 3.67, 48.1], [1.61, 0.92, 48.1], [4.78, 0.92, 48.1], [0.02, 1.84, 47.49], [3.2, 1.84, 47.49], [1.61, 4.58, 47.49], [-1.57, 4.58, 47.49], [3.2, 1.84, 45.61], [0.02, 1.84, 45.61], [-1.57, 4.58, 45.61], [1.61, 4.58, 45.61], [0.02, 0.0, 45.0], [3.2, 0.0, 45.0], [1.61, 2.75, 45.0], [-1.57, 2.75, 45.0], [3.2, 0.0, 43.11], [0.02, 0.0, 43.11], [-1.57, 2.75, 43.11], [1.61, 2.75, 43.11], [3.2, 3.67, 42.5], [0.02, 3.67, 42.5], [1.61, 0.92, 42.5], [4.78, 0.92, 42.5], [0.02, 3.67, 40.61], [3.2, 3.67, 40.61], [4.78, 0.92, 40.61], [1.61, 0.92, 40.61], [3.2, 1.84, 40.0], [0.02, 1.84, 40.0], [-1.57, 4.58, 40.0], [1.61, 4.58, 40.0], [0.02, 1.84, 38.12], [3.2, 1.84, 38.12], [1.61, 4.58, 38.12], [-1.57, 4.58, 38.12], [3.2, 0.0, 37.51], [0.02, 0.0, 37.51], [-1.57, 2.75, 37.51], [1.61, 2.75, 37.51], [0.02, 0.01, 35.61], [3.2, 0.01, 35.61], [1.61, 2.75, 35.63], [-1.57, 2.74, 35.61], [0.03, 3.67, 35.05], [3.19, 3.67, 35.05], [4.78, 0.92, 34.88], [1.61, 0.92, 35.05], [3.28, 3.72, 33.19], [-0.06, 3.72, 33.19], [1.61, 0.82, 33.19], [4.78, 0.92, 32.86], [0.14, 1.9, 32.48], [3.08, 1.9, 32.48], [1.61, 4.45, 32.48], [-1.56, 4.58, 32.62], [1.61, 2.75, 31.62]], "largest_force_eV_per_A": 0.026}, "notes_on_the_results": {"warnings": ["The slab of SiC carries a field, by which its levels are put 0.57 eV higher at the interface than in its middle. The values are less sure for that.", "Alone, the slab of SiC has states deep in its gap, as a face that isn't fully reconstructed does. Its bare levels, the dipole and the work may therefore be far from a real surface's, and so may the line-up where the crystals hardly bond.", "The joined cell has rearranged, moving an atom of Mo in MoS₂ by 1.8 Å and an atom of Si in SiC by 2.1 Å, and another search could end elsewhere.", "Alone, the slab of MoS₂ has rearranged, moving an atom of Mo by 1.8 Å, much as in the joined cell. Its bare levels are that slab's, and the work is measured against it.", "Alone, the slab of SiC has rearranged, moving an atom of Si by 2.1 Å. Its bare levels are that slab's, and the work is measured against it."]}, "run_times": ["structure search with the learned potential PET-MAD and D3 (120 atoms): 355 s on 16 vCPUs (AMD EPYC).", "r²SCAN+rVV10 potentials and edges of a bulk crystal in our DFT code, 2 runs (2 to 6 atoms): 5 to 6 s each on 16 vCPUs (Intel Xeon).", "HSE06 band edges of a bulk crystal in our DFT code, 2 runs (2 to 6 atoms): 6 to 8 s each on 16 vCPUs (AMD EPYC, Intel Xeon).", "r²SCAN+rVV10 relaxation of a slab in our DFT code, 5 runs (48 to 120 atoms): 26 to 1,005 s each on 16 vCPUs (AMD EPYC, Intel Xeon).", "r²SCAN+rVV10 single point of a slab in our DFT code, 5 runs (48 to 120 atoms): 16 to 373 s each on 16 vCPUs (AMD EPYC, Intel Xeon)."]}